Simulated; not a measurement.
{"material": "Fm-3m CeO₂(111) on Fd-3m Si(111)", "family": "junctions of semiconductors and insulators", "design": {"substrate": "Si", "film": "CeO2", "fit": 1}, "method": "One abrupt interface between two stoichiometric slabs in vacuum, at 0 K, with the film strained to the substrate. Indices are on the axes of each space group's standard setting. Each crystal was relaxed beforehand in r²SCAN+rVV10 in VASP. The learned potential PET-MAD ranked its faces and endings, and with D3 chose the arrangement, and but for magnetic metals and some other magnets set the film's thinning and inner displacements and each slab's far face, which DFT holds as they are. r²SCAN+rVV10 in our DFT code (PAW, 480 eV, dipole correction) relaxed up to 6 Å on each side of the interface, and the same atoms of each slab alone, for up to three pairs of endings. The values are those of the pair with the highest work of separation less the cost of its two cuts, which is the potential's less what the bare slabs gain in DFT. Band edges are those of the unstrained bulk crystals in HSE06, plus any spin–orbit shift from r²SCAN in VASP, lined up by the atoms' potentials in each slab's middle, and followed to the interface along any field there.", "check_against_measurements": {"summary": "The valence offsets were compared with published measurements on 103 pairs, whatever face was measured, and the conduction offsets on 40, many of them derived from measured gaps. They were 0.91 and 0.93 eV off (root mean square). Half of the valence offsets were within 0.38 eV, but 19 missed by over 1 eV, and the worst by 3.9 eV. Sorted afterwards, those with a face that is said to be made neutral by a partly filled plane, or with a warning of a field, did no better than predicting no change, and those with a gap of over 6 eV were about 1.2 eV off. The work and the dipole are unchecked. About a fifth of the library was added after this comparison: most of its magnets, ordered alloys and semimetals, every crystal of over 24 atoms, and those with Pr, Nd or a noble gas.", "properties": {"valence offset": {"bar": "missed, with a mean error in a change of 0.92 eV, against a bar of 0.35 and 1.76 for predicting no change", "least_change_taken_as_resolved": "0.95 eV"}, "conduction offset": {"bar": "missed, with a mean error in a change of 0.70 eV, against a bar of 0.35 and 1.42 for predicting no change", "least_change_taken_as_resolved": "0.95 eV"}}}, "warnings": ["Nothing tests how far the two crystals would react in time, or whether this interface could be grown. Other faces, endings or oxygen contents can give very different values."], "caution": "Some of these results are doubtful; see the notes after them.", "substrate": {"formula": "Si", "space_group": "Fd-3m", "lattice_lengths_A": [5.431, 5.431, 5.431], "face": "(111)", "cells_in_the_ending": 1, "outer_planes_before_relaxing": "Si, Si at 0.8 Å", "hse06_gap_eV": 1.12, "r2scan_rvv10_gap_without_spin_orbit_coupling_eV": 0.72, "spin_orbit_coupling_included": false}, "film": {"formula": "CeO2", "space_group": "Fm-3m", "lattice_lengths_A": [5.422, 5.422, 5.422], "face": "(111)", "cells_in_the_ending": 1, "outer_planes_before_relaxing": "O, Ce at 0.8 Å, O at 1.6 Å", "on_the_relaxed_bare_face": "each element's outermost atom lies at a depth of 0.0 Å for O and 0.8 Å for Ce", "note": "The lattice lengths are the unstrained crystal's, and the bare levels the strained film's.", "hse06_gap_eV": 3.48, "r2scan_rvv10_gap_without_spin_orbit_coupling_eV": 2.23, "spin_orbit_coupling_included": true}, "fit": "1 cell of CeO₂(111) on 1 of Si(111), with [1-10] along [10-1], in 12.8 Å² and 35 atoms; the film is strained by +0.2% and +0.2% in the plane and +0.0% along its normal", "values": {"valence_offset_eV": -1.81, "conduction_offset_eV": 0.55, "shortest_distance_across_A": 1.66, "alignment": "straddling (type I), with the lower conduction edge in Si and the higher valence edge in Si"}, "standard_errors": {}, "definitions": {"valence_offset_eV": "The film's valence edge less the substrate's.", "conduction_offset_eV": "The film's conduction edge less the substrate's.", "shortest_distance_across_A": "The shortest distance between an atom of the substrate and one of the film."}, "search": ["the learned potential PET-MAD, with D3's dispersion, relaxed 32 placings, and has a work of separation of 3.26 J/m² for this one", "Si ends, before relaxing and in one cell of its face, in Si, Si at 0.8 Å", "CeO₂ ends, before relaxing and in one cell of its face, in O, Ce at 0.8 Å, O at 1.6 Å", "the far face of Si, away from the interface, is capped with hydrogen, which the count of atoms includes"], "bonding": "shortest distance across 1.66 Å (O–Si, the film's atom first); contacts within 1.17 times their covalent radii and 0.7 Å of both atoms' shortest: O–Si 7.8 per nm² at 1.66 Å", "structure": {"cell_A": [[3.84, 0.0, 0.0], [-1.92, 3.326, 0.0], [0.0, 0.0, 57.6]], "symbols": "Si Si Si Si Si Si Si Si Si Si Si Si Si Si Si Si H O Ce O O Ce O O Ce O O Ce O O Ce O O Ce O", "substrate_atoms": 17, "positions_from_the_learned_potential_A": [[0.01, 0.0, 8.61], [1.93, 1.11, 9.37], [1.93, 1.11, 11.72], [0.01, 2.22, 12.5], [-0.0, 2.22, 14.85], [0.0, 0.0, 15.63], [0.0, 0.0, 17.98], [1.92, 1.11, 18.77], [1.92, 1.11, 21.12], [0.0, 2.22, 21.9], [0.0, 2.22, 24.25], [0.0, 0.0, 25.04], [1.91, 3.32, 27.38], [1.91, 1.1, 28.16], [1.91, 1.1, 30.49], [-0.01, 2.21, 31.29], [0.01, 0.01, 7.12], [1.92, 1.11, 50.48], [-0.0, 2.22, 49.73], [3.84, 0.0, 48.93], [-0.01, 2.22, 47.41], [3.83, 0.0, 46.62], [1.91, 1.11, 45.85], [1.91, 3.33, 44.29], [1.91, 1.11, 43.51], [-0.01, 2.22, 42.72], [1.91, 1.11, 41.16], [-0.01, 2.22, 40.37], [1.91, 3.33, 39.59], [-0.0, 2.22, 37.97], [3.83, 0.0, 37.29], [1.92, 1.11, 36.36], [1.92, 3.32, 34.76], [1.92, 1.11, 34.17], [-0.0, 2.22, 32.96]], "relaxed_positions_A": [[0.01, 0.0, 8.61], [1.93, 1.11, 9.37], [1.93, 1.11, 11.72], [0.01, 2.22, 12.5], [0.0, 2.22, 14.85], [0.0, 0.0, 15.63], [0.0, 0.0, 17.98], [1.92, 1.11, 18.77], [1.92, 1.11, 21.12], [0.0, 2.22, 21.9], [0.0, 2.22, 24.25], [0.0, 0.0, 25.04], [1.92, 3.33, 27.39], [1.92, 1.11, 28.16], [1.91, 1.11, 30.51], [-0.01, 2.22, 31.31], [0.01, 0.01, 7.12], [1.91, 1.11, 50.53], [-0.01, 2.22, 49.78], [3.83, 0.0, 48.98], [-0.01, 2.22, 47.47], [3.83, 0.01, 46.67], [1.91, 1.11, 45.9], [1.91, 3.33, 44.34], [1.91, 1.11, 43.56], [-0.01, 2.22, 42.77], [1.91, 1.11, 41.21], [-0.01, 2.22, 40.43], [1.91, 3.33, 39.64], [-0.01, 2.22, 38.04], [3.83, 0.0, 37.33], [1.91, 1.11, 36.41], [1.91, 3.33, 34.78], [1.91, 1.11, 34.22], [-0.01, 2.22, 32.98]], "largest_force_eV_per_A": 0.039}, "notes_on_the_results": {"warnings": ["Alone, the slab of Si has states deep in its gap, as a face that isn't fully reconstructed does. Its bare levels, the dipole and the work may therefore be far from a real surface's, and so may the line-up where the crystals hardly bond.", "The slab of CeO₂ carries a field, by which its levels are put 0.18 eV lower at the interface than in its middle. The values are less sure for that.", "The joined cell has next to no gap in r²SCAN, so the offsets depend on how the states there are filled."]}, "run_times": ["structure search with the learned potential PET-MAD and D3 (35 atoms): 97 s on 16 vCPUs (AMD EPYC).", "r²SCAN+rVV10 potentials and edges of a bulk crystal in our DFT code (2 atoms): 5 s on 16 vCPUs (Intel Xeon).", "HSE06 band edges of a bulk crystal in our DFT code (2 atoms): 6 s on 16 vCPUs (Intel Xeon).", "r²SCAN+rVV10 potentials and edges of a bulk crystal in our DFT code (3 atoms): 14 s on 16 vCPUs (AMD EPYC).", "HSE06 band edges of a bulk crystal in our DFT code (3 atoms): 74 s on 16 vCPUs (AMD EPYC).", "r²SCAN+rVV10 relaxation of a slab in our DFT code, 2 runs (18 to 35 atoms): 66 to 812 s each on 16 vCPUs (AMD EPYC).", "r²SCAN+rVV10 single point of a slab in our DFT code, 2 runs (18 to 35 atoms): 28 to 189 s each on 16 vCPUs (AMD EPYC).", "r²SCAN+rVV10 relaxation of a slab in our DFT code (17 atoms): 23 s on 16 vCPUs (Intel Xeon).", "r²SCAN+rVV10 single point of a slab in our DFT code (17 atoms): 7 s on 16 vCPUs (AMD EPYC)."]}